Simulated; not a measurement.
{"material": "amorphous Ge₃₅Si₂₀S₄₅", "family": "chalcogenide glasses", "design": {"Ge": 35, "As": 0, "Sb": 0, "Si": 20, "Ga": 0, "chalcogens": {"S": 100}}, "nominal_atomic_percent": {"Ge": 35, "Si": 20, "S": 45.0}, "method": "One small cell of this glass, which a learned potential quenched from the melt. r²SCAN-D3 in the DFT code relaxed the atoms without spin, in a cell whose volume the potential had set, and HSE06 was run on the result. A gap lies between a cell's highest filled and lowest empty levels at Γ. The gap without tail states leaves about four orbitals per hundred atoms out of each band. The formation energy is from the elements' crystals, with no correction. The quench is many orders of magnitude faster than any real melt's, and the glass has no hydrogen or pores, so a deposited film may be denser or lighter. This composition may crystallise or unmix when it is really melted. In tests r²SCAN-D3 lowered the potential's resting cells by 20 to 75 meV/atom, so the potential's structures are approximate.", "check_against_measurements": "None of these values has been checked against measurements.", "atoms_in_the_cell": {"Ge": 28, "S": 36, "Si": 16}, "shows_crystalline_order": false, "formation_energy_ev_per_atom": -0.255, "r2scan_gap_ev": 0.574, "r2scan_gap_without_tail_states_ev": 1.977, "hse06_gap_ev": 0.825, "hse06_gap_without_tail_states_ev": 2.37, "relaxation": {"converged": true, "steps": 13, "energy_change_ev": -1.725, "largest_force_left_ev_per_angstrom": 0.036}, "structure_from_the_learned_potential": {"cubic_cell_side_angstrom": 13.078, "positions_angstrom": {"Ge": [[1.82, 10.864, 7.78], [1.49, 11.349, 0.306], [5.888, 7.974, 8.668], [4.854, 9.606, 2.888], [4.085, 9.972, 10.998], [0.557, 0.623, 9.937], [8.06, 10.092, 11.143], [9.016, 10.627, 7.871], [7.439, 6.651, 2.053], [10.298, 9.746, 10.185], [5.497, 12.327, 0.795], [7.923, 8.336, 7.396], [3.157, 0.399, 10.173], [11.874, 11.885, 10.634], [0.141, 0.463, 0.708], [5.298, 10.459, 8.883], [3.832, 5.831, 12.553], [11.936, 8.209, 11.465], [5.085, 8.084, 12.189], [9.842, 7.567, 8.831], [6.325, 8.757, 1.137], [9.808, 11.449, 0.976], [4.544, 0.376, 5.781], [1.969, 9.543, 9.854], [7.442, 10.821, 0.337], [3.845, 12.295, 7.953], [0.338, 10.165, 11.531], [3.596, 12.011, 12.218]], "S": [[1.971, 7.36, 9.272], [2.653, 9.386, 2.432], [12.415, 1.901, 8.427], [3.957, 6.098, 2.565], [9.551, 6.697, 0.446], [1.91, 7.124, 13.017], [3.682, 2.349, 0.529], [3.335, 4.323, 10.726], [11.281, 9.811, 1.604], [0.045, 11.911, 3.869], [3.232, 12.743, 3.957], [2.601, 6.374, 5.822], [0.45, 7.093, 3.126], [6.83, 1.732, 11.733], [12.808, 11.717, 7.428], [11.192, 9.618, 5.11], [11.191, 12.89, 12.682], [1.329, 3.765, 3.518], [10.876, 4.709, 3.102], [12.698, 4.864, 0.504], [6.393, 12.456, 4.733], [6.893, 4.911, 12.162], [0.756, 2.026, 11.858], [9.77, 12.307, 3.09], [12.583, 4.741, 6.282], [6.135, 5.57, 5.311], [5.096, 8.571, 5.012], [13.011, 4.777, 9.844], [8.474, 7.868, 3.767], [9.724, 5.648, 10.129], [9.91, 3.156, 12.922], [6.948, 2.66, 1.776], [1.634, 9.538, 5.946], [2.224, 3.282, 7.115], [7.326, 11.478, 9.41], [11.903, 7.544, 7.848]], "Si": [[7.079, 7.522, 5.308], [6.997, 7.987, 10.799], [12.948, 5.099, 2.616], [4.34, 6.508, 4.639], [12.995, 6.931, 9.569], [0.297, 3.729, 7.998], [7.8, 3.192, 12.975], [2.932, 2.428, 11.576], [10.63, 4.826, 0.977], [1.492, 4.53, 5.535], [11.311, 10.907, 3.406], [5.043, 11.971, 3.171], [12.976, 10.674, 5.597], [8.421, 6.33, 11.644], [5.68, 1.556, 0.438], [2.262, 7.353, 1.997]]}}, "structure_relaxed_by_dft": {"cubic_cell_side_angstrom": 13.078, "positions_angstrom": {"Ge": [[1.954, 10.981, 7.849], [1.305, 11.413, 0.355], [5.752, 7.923, 8.566], [4.849, 9.514, 2.857], [4.12, 9.971, 11.073], [0.697, 0.896, 10.151], [8.046, 10.03, 11.142], [9.125, 10.426, 8.103], [7.478, 6.505, 1.95], [10.278, 9.432, 10.219], [5.427, 12.292, 0.854], [7.831, 8.27, 7.337], [3.244, 0.416, 10.187], [12.565, 12.106, 11.323], [13.031, 0.487, 0.542], [5.299, 10.402, 8.94], [4.013, 5.599, 12.688], [11.882, 8.002, 11.428], [4.979, 7.99, 12.198], [9.737, 7.448, 8.653], [6.338, 8.598, 1.07], [9.683, 11.434, 1.109], [4.829, 0.694, 5.552], [2.014, 9.591, 9.888], [7.37, 10.779, 0.315], [4.024, 12.399, 7.927], [0.408, 9.843, 11.716], [3.494, 11.971, 12.299]], "S": [[1.962, 7.463, 9.202], [2.644, 9.338, 2.497], [12.378, 1.851, 8.603], [3.91, 6.057, 2.659], [9.471, 6.75, 0.331], [1.95, 6.84, 0.008], [3.783, 2.312, 0.39], [3.625, 4.457, 10.618], [11.174, 9.849, 1.675], [0.095, 11.981, 3.895], [3.327, 12.982, 3.899], [2.529, 6.271, 5.872], [0.371, 7.154, 3.122], [7.026, 1.587, 11.769], [12.946, 11.84, 7.529], [11.206, 9.808, 5.213], [10.823, 12.879, 12.674], [1.134, 3.763, 3.462], [10.713, 4.947, 3.088], [12.619, 4.929, 0.492], [6.459, 12.276, 4.696], [6.898, 4.914, 12.067], [0.96, 2.439, 11.809], [9.795, 12.48, 3.09], [12.469, 4.654, 6.283], [6.114, 5.522, 5.213], [5.051, 8.52, 5.045], [13.066, 4.859, 9.729], [8.465, 7.829, 3.671], [9.629, 5.545, 9.943], [9.902, 3.215, 12.967], [6.915, 2.75, 1.761], [1.754, 9.662, 6.007], [2.116, 3.116, 7.001], [7.395, 11.442, 9.424], [11.779, 7.533, 7.706]], "Si": [[7.096, 7.483, 5.189], [6.864, 7.994, 10.725], [12.815, 5.192, 2.611], [4.27, 6.48, 4.699], [12.975, 7.001, 9.418], [0.235, 3.66, 7.989], [7.781, 3.197, 12.947], [3.102, 2.583, 11.423], [10.561, 4.933, 0.957], [1.362, 4.449, 5.508], [11.319, 11.032, 3.467], [4.986, 11.879, 3.239], [13.068, 10.795, 5.686], [8.365, 6.323, 11.453], [5.768, 1.496, 0.439], [2.233, 7.296, 2.023]]}}, "run_times": ["a learned potential's quench at 0.5 K/ps in LAMMPS, 4 melts to a run, 4 runs (400 atoms): 5,236 to 5,360 s each on 4 vCPUs (AMD EPYC).", "a learned potential's quench of 6 small cells in LAMMPS (80 atoms): 155 s on 4 vCPUs (AMD EPYC).", "r²SCAN-D3 relaxation, 6 runs (80 atoms): 80 to 170 s each on 16 vCPUs (AMD EPYC, Intel Xeon).", "r²SCAN-D3 single point, 6 runs (80 atoms): 8 to 28 s each on 16 vCPUs (AMD EPYC, Intel Xeon).", "HSE06 single point, 6 runs (80 atoms): 16 to 38 s each on 16 vCPUs (AMD EPYC)."]}